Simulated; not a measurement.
{"material": "amorphous Sb₂₃Ge₆Se₄₈.₃Te₂₂.₇", "family": "chalcogenide glasses", "design": {"Ge": 6, "As": 0, "Sb": 23, "Si": 0, "Ga": 0, "chalcogens": {"Se": 68, "Te": 32}}, "nominal_atomic_percent": {"Sb": 23, "Ge": 6, "Se": 48.28, "Te": 22.72}, "method": "One small cell of this glass. Two learned potentials were used, both NEPs fitted to r²SCAN-D3. The second is the first, fitted further with 1,739 structures of Sb with S, Se or Te. The second quenched this cell from the melt, at the density of its own larger glasses. The first's quench, which is also among the runs, only gave the glass's own record its density. r²SCAN-D3 in the DFT code relaxed the atoms without spin, with the volume held, and HSE06 was run on the result. A gap lies between a cell's highest filled and lowest empty levels at Γ. The gap without tail states leaves about four orbitals per hundred atoms out of each band. The formation energy is from the elements' crystals, with no correction. The quench is many orders of magnitude faster than any real melt's, and the glass has no hydrogen or pores, so a deposited film may be denser or lighter. This composition may crystallise or unmix when it is really melted. The potentials' structures are approximate, which can leave the gaps a little too narrow, and the second's haven't been compared with measurements.", "check_against_measurements": "None of these values has been checked against measurements.", "atoms_in_the_cell": {"Ge": 5, "Sb": 18, "Se": 38, "Te": 18}, "shows_crystalline_order": false, "formation_energy_ev_per_atom": -0.102, "r2scan_gap_ev": null, "r2scan_gap_without_tail_states_ev": 1.291, "hse06_gap_ev": null, "hse06_gap_without_tail_states_ev": 1.705, "relaxation": {"converged": true, "largest_force_left_ev_per_angstrom": 0.038}, "structure_from_the_learned_potential": {"cubic_cell_side_angstrom": 13.66, "positions_angstrom": {"Ge": [[11.133, 8.756, 0.452], [11.327, 13.62, 5.254], [9.62, 11.705, 0.583], [6.264, 12.762, 13.387], [7.832, 5.679, 5.076]], "Sb": [[11.354, 10.483, 8.191], [13.255, 7.602, 6.226], [5.655, 5.289, 1.22], [13.498, 0.587, 2.782], [4.186, 13.647, 5.677], [0.0, 3.162, 12.333], [6.924, 9.012, 0.191], [10.705, 4.969, 2.815], [0.018, 5.595, 9.494], [2.633, 3.056, 1.861], [9.539, 7.009, 9.097], [2.027, 6.503, 13.28], [5.052, 9.647, 6.525], [1.492, 7.809, 2.837], [9.347, 1.562, 1.447], [1.594, 0.584, 10.094], [5.634, 0.883, 9.063], [8.764, 8.613, 3.957]], "Se": [[4.312, 11.926, 7.604], [0.884, 5.271, 1.74], [2.218, 7.334, 5.984], [8.227, 1.773, 6.853], [9.43, 7.172, 1.788], [4.004, 0.293, 10.991], [13.2, 12.363, 4.557], [5.278, 10.599, 12.66], [11.64, 12.018, 10.272], [7.6, 12.125, 1.746], [8.409, 3.956, 3.559], [11.184, 10.68, 2.002], [11.831, 8.203, 9.433], [9.183, 9.98, 12.613], [11.758, 0.479, 7.541], [12.736, 8.189, 3.775], [1.572, 3.413, 10.185], [9.821, 6.874, 5.641], [3.832, 7.831, 10.993], [11.483, 1.947, 3.971], [1.645, 1.833, 4.126], [6.211, 3.274, 10.095], [13.085, 4.937, 5.882], [3.895, 1.908, 7.418], [4.122, 7.422, 1.16], [6.667, 4.68, 6.891], [11.57, 2.41, 10.925], [6.477, 7.314, 4.023], [4.499, 4.146, 3.269], [6.021, 6.64, 8.053], [10.677, 3.641, 0.578], [0.835, 0.612, 12.549], [7.644, 10.048, 6.716], [7.05, 2.22, 0.187], [13.009, 6.006, 11.943], [10.364, 0.028, 13.221], [0.742, 8.692, 0.493], [9.403, 12.326, 4.763]], "Te": [[9.407, 0.163, 8.492], [9.426, 6.318, 11.867], [12.915, 10.668, 12.043], [1.886, 9.27, 9.188], [8.118, 2.52, 11.554], [3.874, 5.959, 9.353], [6.728, 6.897, 11.895], [1.952, 4.778, 5.872], [1.85, 11.142, 11.196], [7.278, 0.249, 5.04], [11.349, 4.005, 8.962], [2.358, 10.853, 3.741], [5.112, 10.612, 3.841], [2.183, 12.251, 1.298], [0.462, 10.719, 7.198], [8.206, 9.652, 9.182], [4.038, 4.012, 12.944], [4.373, 0.224, 1.481]]}}, "structure_relaxed_by_dft": {"cubic_cell_side_angstrom": 13.66, "positions_angstrom": {"Ge": [[10.888, 8.468, 0.241], [11.353, 13.658, 5.208], [9.503, 11.577, 0.692], [6.118, 12.726, 13.232], [7.981, 6.004, 5.253]], "Sb": [[11.46, 10.581, 8.189], [12.945, 7.955, 5.929], [5.809, 5.13, 1.185], [0.271, 0.79, 3.172], [3.92, 0.381, 5.562], [13.651, 3.162, 12.251], [6.567, 8.822, 0.038], [10.725, 5.236, 2.793], [0.418, 5.387, 9.238], [2.623, 3.183, 1.729], [9.645, 7.201, 8.908], [2.173, 6.461, 12.995], [4.921, 10.025, 6.75], [1.71, 7.618, 2.724], [9.351, 1.555, 1.717], [1.586, 0.064, 10.278], [5.647, 0.824, 9.099], [8.393, 8.772, 3.35]], "Se": [[3.881, 12.326, 7.555], [0.858, 5.222, 1.72], [1.841, 7.473, 6.214], [8.392, 1.921, 6.977], [9.077, 6.974, 1.517], [4.038, 0.336, 11.1], [12.939, 12.24, 4.147], [5.227, 10.505, 12.385], [11.849, 12.126, 10.281], [7.405, 12.015, 1.641], [8.783, 4.089, 4.12], [10.844, 10.264, 2.13], [11.973, 8.308, 9.31], [9.351, 10.018, 12.541], [11.753, 0.269, 7.553], [12.932, 8.201, 3.35], [1.629, 3.226, 10.211], [9.74, 7.646, 5.353], [3.773, 7.469, 10.897], [11.712, 2.045, 4.156], [1.498, 1.435, 5.396], [6.582, 3.06, 10.221], [12.537, 5.254, 5.892], [4.238, 2.22, 7.403], [4.466, 7.388, 1.057], [7.179, 5.265, 7.367], [11.614, 2.494, 10.802], [6.322, 7.157, 4.093], [4.433, 4.141, 3.258], [5.028, 6.35, 7.183], [10.704, 3.605, 0.765], [0.687, 0.531, 12.609], [7.466, 10.451, 6.956], [7.143, 2.048, 0.366], [13.386, 6.087, 11.669], [10.615, 13.614, 0.063], [1.229, 8.724, 0.415], [9.356, 12.495, 4.689]], "Te": [[9.359, 0.178, 8.519], [9.545, 6.302, 11.616], [12.75, 10.593, 12.087], [1.903, 9.21, 9.104], [8.216, 1.794, 11.659], [3.869, 5.474, 9.251], [6.796, 6.631, 11.832], [1.402, 4.888, 5.907], [1.778, 10.902, 11.347], [7.492, 0.571, 4.985], [11.636, 4.046, 8.714], [2.449, 10.852, 3.963], [5.221, 10.748, 4.03], [2.209, 12.281, 1.544], [0.518, 10.767, 7.206], [8.083, 9.638, 9.298], [4.087, 3.747, 13.036], [4.436, 0.195, 1.538]]}}, "notes_on_the_results": {"why_null": "Values of r2scan_gap_ev and hse06_gap_ev that aren't known to be sound are left out."}, "run_times": ["the first learned potential's quench at 0.5 K/ps in LAMMPS, 4 melts to a run, 4 runs (400 to 401 atoms): 5,556 to 7,801 s each on 4 vCPUs (AMD EPYC, Intel Xeon).", "the second learned potential's quench at 0.5 K/ps in LAMMPS, 16 melts to a run: 8,188 s on 16 vCPUs (AMD EPYC).", "the second learned potential's quench of small cells in LAMMPS, 6 cells to a run: 98 s on 8 vCPUs (AMD EPYC).", "r²SCAN-D3 relaxation of the atoms in the DFT code, 6 cells to a run: 742 s on 16 vCPUs (Intel Xeon).", "HSE06 single point, 6 cells to a run: 480 s on 16 vCPUs (Intel Xeon).", "r²SCAN-D3 single point, 6 cells to a run: 118 s on 16 vCPUs (Intel Xeon)."]}